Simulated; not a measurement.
{"property": "ideal tensile strength", "host": "CoAl", "host_structure": "B2", "load": "tension along [1 0 0]", "hydrostatic_pressure_GPa": -2, "series": ["The ideal strength of B2 CoAl in tension along [1 0 0], by pressure"], "definition": "The crystal is stretched along [1 0 0], which is z, with its atoms and the other five stresses relaxed. The x axis is along [0 1 0]. The pressure, which is negative in tension, is applied first and kept. Strains are from that state, and stresses are beyond it. The ideal strength is the first peak of the true stress against the engineering strain, along a path that keeps the cell's periodicity and the symmetry that the load leaves. It is an upper bound for a crystal with no defects, and real ones usually fail far below it.", "method": "r²SCAN, PBEsol and RPBE each relaxed the crystal and followed its own path, in VASP 6.6.1 (a patched build), in a cell of 2 atoms with 6,750 k-points and Methfessel–Paxton smearing of 0.2 eV. All values are from plane waves to 600 eV and the PAW datasets Co_sv_GW and Al. Stresses were corrected for the basis's Pulay stress. An optimiser of ours relaxed whatever the load's symmetry leaves free, until what was left should change the stress by about 1% or 0.02 GPa, though a point, even the peak, can be some 6% high where the crystal is about to give way. The highest point was then nudged, within that symmetry, and relaxed again more tightly. A fall of under 2% or 0.12 GPa isn't counted as a peak. The peak is the highest calculated point, so its strain can be off by half a step, and its stress can be about 2% low. The runs had no spin. r²SCAN's path was tested near its highest stress, and further back if it was unstable there. The test took the phonons by finite displacements (Phonopy), at the 16 wavevectors of a supercell of 32 atoms with 216 k-points, and long waves in every direction from the elastic constants under that stress. It misses instabilities at other wavevectors, and any that has healed by that strain. Wavevectors are in the conventional cell's reciprocal vectors. There is no spin–orbit coupling, zero-point motion or temperature.", "known_errors": "Values of this sort haven't been checked against measurements. In a sample of cases, a finer k-mesh with less smearing moved most peaks by under 1%, but several metals' by up to 7%. Where a curve pauses, the mesh can also decide whether that pause counts as the first peak, and so change the value severalfold. Single points in a second code, our DFT code, on the same structures gave most peak stresses within 2%, and all over 1 GPa within 6%. A metal's first slope is less certain than its peak. ", "doubts": ["Some of these results are doubtful; see the notes after them."], "peak_stress_GPa": {"r2SCAN": 46.3, "PBEsol": 44.0, "RPBE": 37.7}, "agreement": "The methods span 8.6 GPa, or 20% of their mean size.", "strain_at_the_peak_percent": {"r2SCAN": 62.5, "PBEsol": 60.0, "RPBE": 60.0}, "how_the_path_ends": {"r2SCAN, PBEsol and RPBE": "The stress passes through a smooth peak."}, "earlier_instability": "In r²SCAN the path becomes unstable at about 25.8% strain and 23.3 GPa, which is 50% of its highest stress, by a soft phonon at q = (0.5, 0, 0.5). Beyond that the crystal would leave this path. It may fail there, or turn into a less symmetric form that carries more, which wasn't followed.", "unstrained_crystal": {"space_group": "Pm-3m (221)", "conventional_cell_to_which_the_indices_refer": {"r2SCAN": {"a_ang": 2.829}, "PBEsol": {"a_ang": 2.834}, "RPBE": {"a_ang": 2.885}}, "structure_r2SCAN": {"cell_ang": [[0.0, 0.0, 2.829], [2.829, 0.0, 0.0], [0.0, 2.829, 0.0]], "atoms_ang": ["Co 0.000 0.000 0.000", "Al 1.415 1.415 1.415"]}}, "path_r2SCAN": {"columns": ["strain_percent", "stress_GPa", "enthalpy_meV_per_atom", "volume_change_percent", "strain_along_x_percent", "strain_along_y_percent", "the_Co–Co_bond_that_stretches_most_ang"], "rows": ["0.0 | 0.01 | 0.0 | 0.0 | 0.0 | 0.0 | 2.829", "1.0 | 2.49 | 0.9 | 0.5 | -0.3 | -0.3 | 2.858", "2.5 | 5.56 | 5.1 | 1.1 | -0.7 | -0.7 | 2.9", "5.0 | 9.66 | 18.3 | 2.1 | -1.4 | -1.4 | 2.971", "7.5 | 12.7 | 37.5 | 3.0 | -2.1 | -2.1 | 3.042", "10.0 | 15.3 | 61.1 | 3.9 | -2.8 | -2.8 | 3.112", "12.5 | 17.5 | 88.3 | 4.7 | -3.5 | -3.5 | 3.183", "15.0 | 19.1 | 118.2 | 5.6 | -4.2 | -4.2 | 3.254", "17.5 | 19.8 | 149.5 | 6.2 | -4.9 | -4.9 | 3.325", "20.0 | 20.5 | 181.3 | 6.8 | -5.7 | -5.7 | 3.395", "22.5 | 21.5 | 214.0 | 7.4 | -6.3 | -6.3 | 3.466", "25.0 | 22.8 | 247.9 | 8.2 | -7.0 | -7.0 | 3.537", "27.5 | 24.3 | 283.6 | 9.0 | -7.5 | -7.5 | 3.608", "30.0 | 26.1 | 321.4 | 9.9 | -8.1 | -8.1 | 3.678", "32.5 | 28.4 | 361.8 | 10.9 | -8.5 | -8.5 | 3.749", "35.0 | 30.9 | 405.4 | 12.2 | -8.8 | -8.8 | 3.82", "37.5 | 33.4 | 452.4 | 13.4 | -9.2 | -9.2 | 3.89", "40.0 | 35.8 | 502.6 | 14.8 | -9.5 | -9.5 | 3.961", "42.5 | 38.1 | 555.9 | 16.1 | -9.7 | -9.7 | 4.032", "45.0 | 40.1 | 612.0 | 17.6 | -9.9 | -9.9 | 4.103", "47.5 | 41.8 | 670.4 | 19.1 | -10.2 | -10.2 | 4.173", "50.0 | 43.3 | 730.8 | 20.6 | -10.3 | -10.3 | 4.244", "52.5 | 44.4 | 792.9 | 22.2 | -10.5 | -10.5 | 4.315", "55.0 | 45.3 | 856.2 | 23.7 | -10.7 | -10.7 | 4.386", "57.5 | 45.9 | 920.3 | 25.3 | -10.8 | -10.8 | 4.456", "60.0 | 46.2 | 984.8 | 26.9 | -10.9 | -10.9 | 4.527", "62.5 | 46.3 | 1049.4 | 28.5 | -11.1 | -11.1 | 4.598", "65.0 | 46.1 | 1113.8 | 30.1 | -11.2 | -11.2 | 4.669", "67.5 | 45.6 | 1177.4 | 31.7 | -11.3 | -11.3 | 4.739", "70.0 | 45.0 | 1240.0 | 33.4 | -11.4 | -11.4 | 4.81"]}, "tests_of_stability_r2SCAN": {"columns": ["strain_percent", "lowest_phonon", "stiffness_of_the_softest_long_wave_GPa"], "rows": ["22.5 | 1.46 THz at q = (0.5, 0, 0.5) | 28.4", "25.0 | 0.74 THz at q = (0.5, 0, 0.5) | 35.6", "27.5 | 1.06i THz at q = (0.5, 0, 0.5) | 37.6", "30.0 | 1.67i THz at q = (0.5, 0, 0.5) | 34.6", "35.0 | 2.49i THz at q = (0.5, 0, 0.5) | 16.2", "52.5 | 4.77i THz at q = (0, 0.5, 0.5) | -43.9"]}, "path_PBEsol_strain_percent_and_stress_GPa": "0.0 0.0; 1.0 1.89; 2.5 4.25; 5.0 7.44; 7.5 10.2; 10.0 12.6; 12.5 13.9; 15.0 14.8; 17.5 15.8; 20.0 17.1; 22.5 18.6; 25.0 20.4; 27.5 22.4; 30.0 24.5; 32.5 27.0; 35.0 29.6; 37.5 32.2; 40.0 34.6; 42.5 36.8; 45.0 38.7; 47.5 40.3; 50.0 41.6; 52.5 42.6; 55.0 43.4; 57.5 43.7; 60.0 44.0; 62.5 43.9; 65.0 43.6; 67.5 43.1", "path_RPBE_strain_percent_and_stress_GPa": "0.0 -0.02; 1.0 1.61; 2.5 3.63; 5.0 6.46; 7.5 8.89; 10.0 11.0; 12.5 12.3; 15.0 13.1; 17.5 13.9; 20.0 15.0; 22.5 16.3; 25.0 17.9; 27.5 19.6; 30.0 21.4; 32.5 23.6; 35.0 25.8; 37.5 28.0; 40.0 30.1; 42.5 31.9; 45.0 33.5; 47.5 34.9; 50.0 35.9; 52.5 36.7; 55.0 37.3; 57.5 37.6; 60.0 37.7; 62.5 37.5; 65.0 37.1; 67.5 36.5", "at_the_highest_stress_r2SCAN": {"space_group": "P4/mmm (123)", "stresses_xx_yy_zz_yz_xz_xy_GPa_tension_positive": [0.01, 0.01, 46.3, 0.0, 0.0, 0.0], "bonds_in_the_cell_with_their_lengths_unstrained_and_here_ang": ["1 Co–Co: 2.83 to 4.60", "1 Al–Al: 2.83 to 4.60", "8 Co–Al: 2.45 to 2.91", "2 Co–Co: 2.83 to 2.52", "2 Al–Al: 2.83 to 2.52"], "structure": {"cell_ang": [[0.0, 0.0, 4.598], [2.516, 0.0, 0.0], [0.0, 2.516, 0.0]], "atoms_ang": ["Co 0.000 0.000 0.000", "Al 1.258 1.258 2.299"]}}, "notes_on_the_results": {"doubts": ["At the highest stress, r²SCAN has a state with moments of up to 1.89 μB that is 283.6 meV an atom lower. On the same structure its stress is about 32.9 GPa, against 46.3 without spin.", "That order isn't included."]}, "run_times": ["r²SCAN relaxation of the crystal, in VASP, 2 runs (2 atoms): 72 to 185 s each on 16 vCPUs (AMD EPYC, Intel Xeon).", "r²SCAN relaxations along the path, in VASP, 2 runs (2 atoms): 254 to 1,256 s each on 16 vCPUs (AMD EPYC, Intel Xeon).", "r²SCAN single point at the peak, and a trial of moments, in VASP (2 atoms): 163 s on 16 vCPUs (Intel Xeon).", "r²SCAN phonons and stiffness of the unstrained crystal, in VASP (32 atoms): 1,684 s on 32 vCPUs (AMD EPYC).", "r²SCAN phonons and stiffness of the strained crystal, in VASP, 6 runs (32 atoms): 3,645 to 7,643 s each on 32 vCPUs (AMD EPYC, Intel Xeon).", "PBEsol relaxation of the crystal, in VASP (2 atoms): 26 s on 16 vCPUs (AMD EPYC).", "PBEsol relaxations along the path, in VASP (2 atoms): 668 s on 16 vCPUs (AMD EPYC).", "RPBE relaxation of the crystal, in VASP (2 atoms): 26 s on 16 vCPUs (Intel Xeon).", "RPBE relaxations along the path, in VASP (2 atoms): 432 s on 16 vCPUs (AMD EPYC)."]}